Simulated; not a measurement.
{"formula": "Rh4Pt2In2B", "space_group": "I4/mmm", "property": "orbital make-up of the electronic states", "method": {"name": "r²SCAN, with Löwdin's projections of the states", "program": "our DFT code", "known_error": "In our tests on 61 crystals, our DFT code and VASP agreed within 0.05 eV on a centre and 1 point on a share nine times in ten, but another choice of orbitals often changes a share by 10 to 60% of itself, and typically moves a centre by 0.1 eV, or by 0.3 for an early metal's d and 0.7 for a metal's p."}, "notes": ["Our DFT code projects the states on free atoms' orbitals, made orthogonal by Löwdin's method, and our own script averages over energy, so counts and shares are approximate.", "A shell's centre is the mean energy of the middle 80% of its filled states, over all its element's atoms, and its marks are the means around their 10% and 90% points. Its count includes its share of the bonds, so a formally empty shell has one too.", "Energies are from the Fermi level, and states are counted down to −12 eV, or −17 for In 5s, In 5p and B 2p. A shell may have gaps between its marks, so its centre is a mean and needn't be a level. Weight in a distant band can pull a mark far out, and the centre too.", "Densities of states are of both spins, and are converged to about 5%, except beside narrow peaks and in dips. Those at the Fermi level are averaged over about 0.1 eV, so beside a steep edge they take in its tail.", "The rest of the states lies in shells that aren't named, such as most elements' outer s, or in no orbital, as between the atoms. Most metals' empty p shells aren't projected on, so their neighbours' counts and shares take in part of that weight.", "These states are calculated without spin–orbit coupling, which would split In 5p and Pt 5d."], "values": {"filled_shells": {"Rh 4d": {"electrons_per_atom": 8.3, "centre_eV": -2.43, "lower_mark_eV": -5.2, "upper_mark_eV": -0.7}, "Pt 5d": {"electrons_per_atom": 8.9, "centre_eV": -3.64, "lower_mark_eV": -5.9, "upper_mark_eV": -1.2}, "In 5s": {"electrons_per_atom": 1.1, "centre_eV": -6.36, "lower_mark_eV": -8.1, "upper_mark_eV": -1.2}, "In 5p": {"electrons_per_atom": 2.0, "centre_eV": -3.92, "lower_mark_eV": -6.9, "upper_mark_eV": -1.4}, "B 2p": {"electrons_per_atom": 2.4, "centre_eV": -5.23, "lower_mark_eV": -7.2, "upper_mark_eV": -1.7}}, "states_at_the_fermi_level_per_eV_per_atom": 0.81, "mean_states_per_eV_per_atom_in_ranges_from_the_fermi_level": {"−1.5 to 0 eV": 1.16, "−0.3 to 0 eV": 0.75, "0 to 0.3 eV": 0.8, "0 to 1.5 eV": 0.34}, "shares_at_the_fermi_level_percent": {"Rh 4d": 68, "Pt 5d": 19, "In 5s": 3, "In 5p": 2, "B 2p": 2, "the rest": 5}, "states_at_the_fermi_level_per_eV_per_atom_of_its_element": {"Rh 4d": 1.25, "Pt 5d": 0.71, "In 5s": 0.12, "In 5p": 0.089, "B 2p": 0.12}}, "structure": {"cell": {"a": 5.749, "c": 7.972}, "sites": [["Rh", "8h", 0.2545, 0.2545, 0], ["Pt", "4e", 0, 0, 0.261], ["In", "4d", 0, 0.5, 0.25], ["B", "2a", 0, 0, 0]], "relaxed_in": "r²SCAN", "starting_structure": "a guess, made by putting other elements into another crystal's structure, and relaxing or resizing it with learned potentials"}, "ground_state": {"method": "r²SCAN", "program": "our DFT code", "energy_above_hull_meV_per_atom": 0, "magnetic_order": "none"}, "notes_on_the_results": {"notes": ["Within 1.5 eV of the Fermi level the density of states, per eV and atom and averaged over about 0.1 eV, is highest (1.97) at −1.25 eV. It stays above half of that from −2.12 to −0.73 eV, which reaches beyond those 1.5 eV. Within 1.5 eV of the Fermi level it is lowest (0.070) at +0.75 eV."]}, "run_times": {"this_property": ["Our DFT code, r²SCAN single point with density of states (9 atoms, 9×9×9 k-mesh, 16×16×16 k-mesh for the density of states): 22 s on 16 vCPUs (AMD EPYC)."]}}